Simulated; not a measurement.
{"formula": "Sr8Mn2PtN8", "space_group": "C2/m", "property": "Bader charges", "method": {"name": "r²SCAN, with Bader's analysis of the density", "program": "our DFT code", "known_error": "In our tests on over 100 crystals, our DFT code's and VASP's mean charges of an element differed by 0.01 e in the median, and by about 0.3 e at most, in perchlorates, where our DFT code's match a calculation with all the electrons."}, "notes": ["Sites are numbered by element in the order of the structure's list, and are given only where an element's atoms differ by 0.05 e or more.", "A Bader charge is not an oxidation state: in a salt it's usually smaller, and in an alloy it also counts how the atoms share the space.", "Our own script averages the atoms' charges, and gives any maximum of the density on a bond between two like atoms of a non-metal or metalloid to those atoms.", "Electrons between the atoms, as in an electride, count as an atom's unless the density has a maximum there.", "The values leave out spin–orbit coupling.", "The remaining notes are on the crystal's structure and ground state.", "r²SCAN can give a metal moments that are too large, or that the real one lacks, and can choose the wrong order."], "caution": "The crystal's structure or ground state is in some doubt; see the notes after the results.", "values": {"mean_charges_e": {"Sr": 1.44, "Mn": 0.87, "Pt": -0.5, "N": -1.6}, "charges_of_unlike_sites_e": {"N1": -1.53, "N2": -1.61, "N3": -1.58, "N4": -1.67}, "mean_basin_volumes_Å3": {"Sr": 18.7, "Mn": 14.8, "Pt": 35.9, "N": 17.9}}, "structure": {"cell": {"a": 18.706, "b": 5.319, "c": 7.467, "beta": 105.31}, "sites": [["Sr", "4i", 0.0948, 0, 0.4748], ["Sr", "4i", 0.1666, 0, 0.9699], ["Sr", "4i", 0.2986, 0, 0.6898], ["Sr", "4i", 0.473, 0, 0.2426], ["Mn", "4i", 0.3129, 0, 0.2908], ["Pt", "2a", 0, 0, 0], ["N", "4i", 0.0283, 0, 0.7605], ["N", "4i", 0.2251, 0, 0.3275], ["N", "4i", 0.3242, 0, 0.0701], ["N", "4i", 0.3915, 0, 0.486]], "relaxed_in": "r²SCAN", "starting_structure": "a guess, made by putting other elements into another crystal's structure, and relaxing or resizing it with learned potentials"}, "ground_state": {"method": "r²SCAN", "program": "our DFT code", "energy_above_hull_meV_per_atom": 13, "magnetic_order": "antiferromagnetic", "kind_of_order_is_decided_in_this_method": false}, "notes_on_the_results": {"notes": ["The remaining notes are on the crystal's structure and ground state.", "The magnetic order is undecided, since the lowest states are too close to rank with confidence.", "Without a U, r²SCAN may turn an insulating nitride with moments into a metal: in our tests HSE06 opened a gap of over 0.3 eV in 12 of 40 such metals."]}, "run_times": {"this_property": ["Our DFT code, r²SCAN single point with Bader charges (38 atoms, 192 k-points, spin-polarised): 2.5 min on 16 vCPUs (AMD EPYC)."]}}